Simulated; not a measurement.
{"formula": "Sc3Mg2Al", "space_group": "P-3m1", "property": "Bader charges", "method": {"name": "r²SCAN, with Bader's analysis of the density", "program": "our DFT code", "known_error": "In our tests on over 100 crystals, our DFT code's and VASP's mean charges of an element differed by 0.01 e in the median, and by about 0.3 e at most, in perchlorates, where our DFT code's match a calculation with all the electrons."}, "notes": ["Sites are numbered by element in the order of the structure's list, and are given only where an element's atoms differ by 0.05 e or more.", "A Bader charge is not an oxidation state: in a salt it's usually smaller, and in an alloy it also counts how the atoms share the space.", "Our own script averages the atoms' charges, and gives any maximum of the density on a bond between two like atoms of a non-metal or metalloid to those atoms.", "Electrons between the atoms, as in an electride, count as an atom's unless the density has a maximum there."], "caution": "Some of these results are doubtful; see the notes after them.", "values": {"mean_charges_e": {"Sc": 1.11, "Mg": null, "Al": -3.11}, "charges_of_unlike_sites_e": {"Sc1": 1.04, "Sc2": 1.15}, "mean_basin_volumes_Å3": {"Sc": 15.6, "Mg": 13.4, "Al": 43.7}, "electrons_outside_the_atoms_per_formula_unit": null}, "structure": {"cell": {"a": 4.96, "c": 6.09}, "sites": [["Sc", "1a", 0, 0, 0], ["Sc", "2d", "1/3", "2/3", 0.3422], ["Mg", "2d", "1/3", "2/3", 0.8419], ["Al", "1b", 0, 0, 0.5]], "relaxed_in": "r²SCAN", "starting_structure": "a guess, made by putting other elements into a known structure and scaling its cell"}, "ground_state": {"method": "r²SCAN", "program": "our DFT code", "energy_above_hull_meV_per_atom": 12, "magnetic_order": "none"}, "notes_on_the_results": {"notes": ["The density has maxima away from the nuclei, whose 1.51 electrons per formula unit belong to no atom.", "Some are so faint that a small change of the density could remove them. Mg has +0.65 e with them and about −0.11 without, so its charge is not settled.", "The basins leave out 10% of the cell, where the density is under 0.001 electrons per bohr³ or belongs to no atom."]}, "run_times": {"this_property": ["Our DFT code, r²SCAN single point with Bader charges (6 atoms, 800 k-points): 16 s on 4 vCPUs (AMD EPYC)."]}}